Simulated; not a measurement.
{"series": "Ordered monolayers: R–PO(OH)₂ → RPO₃H* + ½ H₂; bare Ag(111); 2.32 molecules per nm²", "what_changes": "the tail", "about": "These values are gathered from the members' own records, and the series may have further members that aren't given here. A pair of members is compared in the methods that have both. The methods disagree on it if two put it in opposite orders, each by more than any stated margin, and it's otherwise too close to tell if one is within that margin. Signs are counted likewise. A percentage is null where the mean size is within the margin. Agreement between methods doesn't show that they're right.", "quantities": [{"quantity": "the energy of the equation, per molecule, in eV", "methods_and_checks": ["Plane-wave PAW DFT in VASP 6.6.1, at 0 K with no vibrations. rev-vdW-DF2 relaxed the structures, and r²SCAN+rVV10, optB88-vdW and BEEF-vdW are single points on those. These calculations missed our marks against measured monolayers, as their changes of work function are off by 69 to 87%, mostly too negative, and their energies are unchecked. A second, harder search of 55 random layers found a packing over 0.1 eV lower for 3 of them, by up to 0.3 eV (16%). It moved their changes of work function, which depend strongly on the packing, by about 0.14 eV (12%) on average, and by up to 1.6 eV."], "members": [{"member": "R = 1H,1H,2H,2H-perfluorohexyl", "rev-vdW-DF2": -1.43, "r²SCAN+rVV10": -1.79, "optB88-vdW": -1.8, "BEEF-vdW": -1.19}, {"member": "R = 1H,1H,2H,2H-perfluorodecyl", "rev-vdW-DF2": -1.63, "r²SCAN+rVV10": -2.07, "optB88-vdW": -2.23, "BEEF-vdW": -1.52}], "agreement": {"margin": 0.1, "all methods": {"on_each_member's_sign": {"agree": 2, "disagree": 0}, "on_each_pair's_order": {"agree": 1, "disagree": 0}}, "r²SCAN+rVV10 against rev-vdW-DF2": {"on_each_member's_sign": {"agree": 2, "disagree": 0}, "on_each_pair's_order": {"agree": 1, "disagree": 0}, "mean_difference": -0.4, "mean_absolute_difference_as_percent_of_the_mean_size": 26.1, "mean_absolute_difference_in_changes_between_members_as_percent_of_their_mean_size": 40.0}, "optB88-vdW against rev-vdW-DF2": {"on_each_member's_sign": {"agree": 2, "disagree": 0}, "on_each_pair's_order": {"agree": 1, "disagree": 0}, "mean_difference": -0.485, "mean_absolute_difference_as_percent_of_the_mean_size": 31.7, "mean_absolute_difference_in_changes_between_members_as_percent_of_their_mean_size": 115.0}, "BEEF-vdW against rev-vdW-DF2": {"on_each_member's_sign": {"agree": 2, "disagree": 0}, "on_each_pair's_order": {"agree": 1, "disagree": 0}, "mean_difference": 0.175, "mean_absolute_difference_as_percent_of_the_mean_size": 11.4, "mean_absolute_difference_in_changes_between_members_as_percent_of_their_mean_size": 65.0}}}, {"quantity": "the change of work function, in eV", "methods_and_checks": ["Plane-wave PAW DFT in VASP 6.6.1, at 0 K with no vibrations. rev-vdW-DF2 relaxed the structures, and r²SCAN+rVV10, optB88-vdW and BEEF-vdW are single points on those. These calculations missed our marks against measured monolayers, as their changes of work function are off by 69 to 87%, mostly too negative, and their energies are unchecked. A second, harder search of 55 random layers found a packing over 0.1 eV lower for 3 of them, by up to 0.3 eV (16%). It moved their changes of work function, which depend strongly on the packing, by about 0.14 eV (12%) on average, and by up to 1.6 eV."], "members": [{"member": "R = 1H,1H,2H,2H-perfluorohexyl", "rev-vdW-DF2": 0.75, "r²SCAN+rVV10": 0.78, "optB88-vdW": 0.78, "BEEF-vdW": 0.89}, {"member": "R = 1H,1H,2H,2H-perfluorodecyl", "rev-vdW-DF2": 0.79, "r²SCAN+rVV10": 0.82, "optB88-vdW": 0.81, "BEEF-vdW": 0.94}], "agreement": {"margin": 0.3, "all methods": {"on_each_member's_sign": {"agree": 2, "disagree": 0}, "on_each_pair's_order": {"agree": 0, "disagree": 0, "too_close_to_tell": 1}}, "r²SCAN+rVV10 against rev-vdW-DF2": {"on_each_member's_sign": {"agree": 2, "disagree": 0}, "on_each_pair's_order": {"agree": 0, "disagree": 0, "too_close_to_tell": 1}, "mean_difference": 0.03, "mean_absolute_difference_as_percent_of_the_mean_size": 3.9, "mean_absolute_difference_in_changes_between_members_as_percent_of_their_mean_size": null}, "optB88-vdW against rev-vdW-DF2": {"on_each_member's_sign": {"agree": 2, "disagree": 0}, "on_each_pair's_order": {"agree": 0, "disagree": 0, "too_close_to_tell": 1}, "mean_difference": 0.025, "mean_absolute_difference_as_percent_of_the_mean_size": 3.2, "mean_absolute_difference_in_changes_between_members_as_percent_of_their_mean_size": null}, "BEEF-vdW against rev-vdW-DF2": {"on_each_member's_sign": {"agree": 2, "disagree": 0}, "on_each_pair's_order": {"agree": 0, "disagree": 0, "too_close_to_tell": 1}, "mean_difference": 0.145, "mean_absolute_difference_as_percent_of_the_mean_size": 18.8, "mean_absolute_difference_in_changes_between_members_as_percent_of_their_mean_size": null}}}]}